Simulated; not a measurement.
{"formula": "Sr4Y3F17", "space_group": "P1", "property": "effective masses", "method": {"name": "r²SCAN without spin–orbit coupling or phonons, as the bare bands' conductivity masses, averaged over each edge's carriers at 300 K", "program": "The DFT code and BoltzTraP2 26.3.1", "known_error": "We have no test on bands as narrow as its holes', whose masses depend strongly on the functional, and whose real carriers often hop as small polarons, while in our tests the electrons' masses of 12 semiconductors were 8% off HSE06's."}, "notes": ["A carrier's mass is the harmonic mean over directions.", "The distance to the next band is the least at one k-point, among the states within 0.1 eV of the edge.", "A density-of-states mass gives the effective density of states at 300 K, and can lie under the conductivity mass where a band isn't parabolic.", "Values are capped at 50 mₑ. A heavier mass is only rough, and the interpolation's noise can make it far too light.", "Coordinates of k are in the reciprocal axes of the conventional cell.", "The remaining notes are on the crystal's structure and ground state.", "The gap of a halide in r²SCAN is typically 25 to 35% too narrow, by our tests."], "structure": {"cell": {"a": 8.978, "b": 8.976, "c": 9.016, "alpha": 73.23, "beta": 72.82, "gamma": 73.05}, "sites": [["Sr", "1a", 0, 0, 0], ["Sr", "1a", 0.0421, 0.6352, 0.7751], ["Sr", "1a", 0.1974, 0.9481, 0.3508], ["Sr", "1a", 0.2472, 0.5878, 0.1515], ["Sr", "1a", 0.3493, 0.2048, 0.9389], ["Sr", "1a", 0.4107, 0.8445, 0.7319], ["Sr", "1a", 0.5708, 0.1627, 0.3035], ["Sr", "1a", 0.6096, 0.7957, 0.094], ["Y", "1a", 0.1482, 0.2884, 0.574], ["Y", "1a", 0.4803, 0.5147, 0.4988], ["Y", "1a", 0.6879, 0.4384, 0.883], ["Y", "1a", 0.7679, 0.0571, 0.6521], ["Y", "1a", 0.8336, 0.7247, 0.4271], ["Y", "1a", 0.9097, 0.3739, 0.2107], ["F", "1a", 0.0464, 0.818, 0.2578], ["F", "1a", 0.0543, 0.5539, 0.4942], ["F", "1a", 0.088, 0.1583, 0.1309], ["F", "1a", 0.1083, 0.3138, 0.3345], ["F", "1a", 0.1329, 0.4438, 0.0145], ["F", "1a", 0.1679, 0.7595, 0.9035], ["F", "1a", 0.2192, 0.1092, 0.7864], ["F", "1a", 0.267, 0.4113, 0.688], ["F", "1a", 0.2809, 0.7298, 0.5865], ["F", "1a", 0.2965, 0.9083, 0.0437], ["F", "1a", 0.3277, 0.07, 0.4939], ["F", "1a", 0.3522, 0.3875, 0.3921], ["F", "1a", 0.3783, 0.6889, 0.2955], ["F", "1a", 0.4411, 0.0403, 0.1788], ["F", "1a", 0.4712, 0.3531, 0.0613], ["F", "1a", 0.504, 0.5179, 0.7362], ["F", "1a", 0.5087, 0.6479, 0.9654], ["F", "1a", 0.5591, 0.2464, 0.5791], ["F", "1a", 0.5566, 0.979, 0.8313], ["F", "1a", 0.5845, 0.7324, 0.4179], ["F", "1a", 0.6387, 0.4515, 0.2693], ["F", "1a", 0.6549, 0.9412, 0.5279], ["F", "1a", 0.6966, 0.21, 0.8292], ["F", "1a", 0.7531, 0.6521, 0.6962], ["F", "1a", 0.7804, 0.4611, 0.4783], ["F", "1a", 0.7592, 0.9262, 0.2084], ["F", "1a", 0.795, 0.2515, 0.0802], ["F", "1a", 0.8162, 0.5517, 0.9931], ["F", "1a", 0.8422, 0.1568, 0.3865], ["F", "1a", 0.8519, 0.8825, 0.8693], ["F", "1a", 0.9158, 0.6215, 0.2082], ["F", "1a", 0.9506, 0.8528, 0.553], ["F", "1a", 0.9543, 0.3621, 0.7789], ["F", "1a", 1.0025, 0.1087, 0.626]], "relaxed_in": "r²SCAN", "starting_structure": "a guess, made by putting other elements into another crystal's structure, and relaxing or resizing it with learned potentials"}, "values": {"electron_mass_mₑ": 1.1, "electron_masses_by_direction_mₑ": {"at 17° from [111]": 1.0, "at 14° from [1−1−1]": 1.1, "at 8° from [01−1]": 1.2}, "electron_density_of_states_mass_mₑ": 1.0, "effective_density_of_conduction_states_at_300_K_per_cm3": 2.6e+19, "conduction_bottom_at": "Γ", "distance_to_the_next_conduction_band_eV": 0.61, "hole_mass_mₑ": "over 50", "hole_masses_by_direction_mₑ": {"at 17° from a": "over 50", "at 24° from [1−10]": "over 50", "at 16° from the normal to the ab plane": "over 50"}, "hole_density_of_states_mass_mₑ": 29, "effective_density_of_valence_states_at_300_K_per_cm3": 3.8e+21, "valence_top_at": "zone-boundary point k = (0.5, 0, 0)", "distance_to_the_next_valence_band_eV": 0.01}, "ground_state": {"method": "r²SCAN", "program": "dft", "energy_above_hull_meV_per_atom": 0, "magnetic_order": "none"}, "notes_on_the_results": {"notes": ["The valence band comes within 0.02 eV of its top at Γ too.", "Holes, whose edge lies at the zone-boundary point k = (0.5, 0, 0): 380 mₑ at 17° from a, 800 at 24° from [1−10] and 1000 at 16° from the normal to the ab plane, with a harmonic mean of 620. Their band comes within 0.02 eV of that edge at Γ, where the gap counts as direct. Their density-of-states mass, with all bands and valleys, is 28.5 mₑ. At the edge's own wavevector, the next band lies 0.02 eV lower. Among the states within 0.1 eV of the edge, that vertical distance falls to about 0.01 eV."]}, "run_times": {"this_property": ["r²SCAN single point with band energies, 5 runs (48 atoms, 3×3×3 k-mesh): from 64 s (bands at 52 k-points) to 5.7 min (bands at 320 k-points) on 16 vCPUs (AMD EPYC), summing to 17 min.", "BoltzTraP2, band interpolation and Boltzmann transport (48 atoms, 4 bands, 318 irreducible k-points): 3 s on 4 vCPUs (AMD EPYC).", "Together these used 4.6 vCPU-hours."]}}